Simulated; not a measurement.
{"series": "Pairs of S on a site of As with a defect on a site of Ga in In0.5Ga0.5As ordered in (001) planes, at the charge 0", "what_changes": "the partner", "about": "These values are gathered from the members' own records, and the series may have further members that aren't given here. A pair of members is compared in the methods that have both. The methods disagree on it if two put it in opposite orders, each by more than any stated margin, and it's otherwise too close to tell if one is within that margin. Signs are counted likewise. A percentage is null where the mean size is within the margin. Agreement between methods doesn't show that they're right.", "quantities": [{"quantity": "the relaxation volume, in Å³", "methods_and_checks": ["Plane-wave PAW DFT, from supercells' stresses, with each method on its own lattice. Against measurements, and as a share of their mean size, HSE06 missed the volumes of 12 dopants in Si, Ge, GaAs and diamond by 20% on average, the pressure shifts of 16 levels in Si, Ge, GaAs and InP by 19%, and the traceless dipoles of 6 defects in Si and diamond by 26%, with every clear sign right. Most of those levels' shifts are largely the band's own. No other host was checked, and so no oxide or nitride."], "members": [{"member": "Be on a site of Ga", "HSE06": -18.2, "DD-r²SCAN": -17.0, "r²SCAN": -17.4}, {"member": "Zn on a site of Ga", "HSE06": -4.3, "DD-r²SCAN": -4.6, "r²SCAN": -5.0}, {"member": "a vacancy of Ga", "HSE06": -6.7, "DD-r²SCAN": -10.4, "HSEsol": -16.1}], "agreement": {"margin": 0.7, "all methods": {"on_each_member's_sign": {"agree": 3, "disagree": 0}, "on_each_pair's_order": {"agree": 3, "disagree": 0}}, "DD-r²SCAN against HSE06": {"on_each_member's_sign": {"agree": 3, "disagree": 0}, "on_each_pair's_order": {"agree": 3, "disagree": 0}, "mean_difference": -0.933, "mean_absolute_difference_as_percent_of_the_mean_size": 17.8, "mean_absolute_difference_in_changes_between_members_as_percent_of_their_mean_size": 35.3}, "r²SCAN against HSE06": {"on_each_member's_sign": {"agree": 2, "disagree": 0}, "on_each_pair's_order": {"agree": 1, "disagree": 0}, "mean_difference": 0.05, "mean_absolute_difference_as_percent_of_the_mean_size": 6.7, "mean_absolute_difference_in_changes_between_members_as_percent_of_their_mean_size": 10.8}}}]}